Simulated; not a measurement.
{"formula": "Ba4LuPt3O12", "space_group": "C2/m", "property": "plasma frequency and Fermi velocity", "method": {"name": "r²SCAN", "program": "The DFT code and BoltzTraP2 26.3.1", "known_error": "In our tests on 28 metals, its plasma frequencies missed the measured ones by 13% in the median and were mostly too high, most of all in the magnets Fe and FeSn, at 1.7 and 2.6 times the measured."}, "notes": ["BoltzTraP2 interpolated the bands from 1398 irreducible k-points. The sums over the Fermi surface are at 300 K, without spin–orbit coupling. The plasma frequency is Drude's, unscreened. All electrons are taken to have one mean free path λ, which isn't calculated. Correlations that make electrons heavier are left out.", "These are the figures of the magnetic order that is given, and can change much with that order.", "The remaining notes are on the crystal's structure and ground state.", "Without a U, r²SCAN can turn an insulating oxide or halide with moments into a metal.", "r²SCAN can give a metal moments that are too large, or that the real one lacks, and can choose the wrong order."], "caution": "The crystal's structure or ground state is in some doubt; see the notes after the results.", "structure": {"cell": {"a": 10.12, "b": 5.826, "c": 10.973, "beta": 112.96}, "sites": [["Ba", "4i", 0.1303, 0, 0.3709], ["Ba", "4i", 0.2781, 0, 0.8667], ["Lu", "2a", 0, 0, 0], ["Pt", "2d", 0, 0.5, 0.5], ["Pt", "4i", 0.4289, 0, 0.2317], ["O", "4i", 0.2317, 0, 0.0957], ["O", "4i", 0.378, 0, 0.6091], ["O", "8j", 0.0132, 0.2558, 0.863], ["O", "8j", 0.1138, 0.2768, 0.6454]], "relaxed_in": "r²SCAN", "starting_structure": "a guess, made by putting other elements into another crystal's structure, and relaxing or resizing it with learned potentials"}, "values": {"plasma_frequency_eV": 0.74, "rms_fermi_velocity_1e5_m_per_s": 0.95, "resistivity_times_mean_free_path_1e-16_ohm_m2": 94.6, "lowest_plasma_frequency_eV": 0.53, "highest_plasma_frequency_eV": 1.03, "resistivity_times_mean_free_path_along_best_axis_1e-16_ohm_m2": 52.6, "resistivity_times_mean_free_path_along_worst_axis_1e-16_ohm_m2": 167, "spin_polarisation_of_current_percent": -89}, "ground_state": {"method": "r²SCAN", "program": "dft", "energy_above_hull_meV_per_atom": 5, "magnetic_order": "ferromagnetic", "kind_of_order_is_decided_in_this_method": false}, "notes_on_the_results": {"notes": ["The plasma frequency is 1.03 eV at 7° from the normal to the ab plane, 0.55 at 7° from a and 0.53 along b, with a root mean square of 0.74.", "The resistivity times λ is 52.6 × 10⁻¹⁶ Ω m² at 5° from the normal to the ab plane, 149 at 5° from a and 167 along b, with a harmonic mean of 94.6.", "The mean plasma frequency is 0.17 eV for the majority spin and 0.72 eV for the minority spin, which add in squares. In these sums the two spins have 0.04 and 0.30 states per eV and atom, with root-mean-square velocities of 0.62 and 0.99 × 10⁵ m/s. With one relaxation time, the current's spin polarisation is 89%, in favour of the minority spin.", "The remaining notes are on the crystal's structure and ground state.", "The magnetic order is undecided, since a rougher run with opposed spins, which are slight within the atomic spheres, ended near or below parallel spins and wasn't followed up.", "The ground state's Fermi level lies about 0.2 eV below a gap of about 2.3 eV, with 1 hole between them for every 20 atoms. A functional without exact exchange, or a high symmetry, can spread out a carrier that the real crystal traps."]}, "run_times": {"this_property": ["r²SCAN single point with band energies, 10 runs (20 atoms, 324 k-points, spin-polarised): from 32 s (bands at 69 k-points) to 4.7 min (bands at 320 k-points) on 16 vCPUs, summing to 21 min.", "BoltzTraP2, band interpolation and Boltzmann transport, 4 runs (20 atoms, 11 bands): from 4 s (69 irreducible k-points) to 12 s (1,398 irreducible k-points) on 4 vCPUs (AMD EPYC), summing to 25 s.", "Together these used 5.7 vCPU-hours."]}}